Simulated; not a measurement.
{"reaction": "NbCl5 + CH3OH → Nb(CH3O)Cl4 + HCl", "what": "Protolysis in the gas: the CH3O of CH3OH takes the place of Cl on Nb, and that leaves with its H.", "about": "One reaction of two uncharged molecules in the gas. The first is a precursor for atomic layer or chemical vapour deposition, a fragment of one or the product of its earlier exchanges, and the other a co-reactant, etchant, by-product or radical that it may meet. Such reactions run where doses overlap, and are only analogues of those on a surface. The reaction was listed by rule, so the same pair may react faster in another way, and its molecules may never have been made. Each is taken as a monomer, though some, such as BH3 and many of Al's, dimerise. Formulas show which atoms are joined, and no multiple bonds.", "method": {"program": "PySCF 2.15.1, in Gaussian basis sets with density fitting. Elements beyond Kr have scalar-relativistic core potentials, and lighter ones no relativity.", "search": "The learned potential OrbMol-v2 searched each molecule's shapes, conformers and spins. It sought the path from random guesses with the bonds half made, and by drawing the free molecules together, and followed each saddle down on both sides. Isomers of one complex are taken to interconvert freely.", "structures": "The lowest few forms of each molecule and the lowest path's saddles were relaxed in ωB97X-D3(BJ), in def2-TZVP with def2-SVP on C and H. So were that path's intermediates, and the reactants' complex and the deepest one where the potential binds them by over 34 kJ/mol, in one whole spin. That functional also gave the harmonic vibrations (by finite differences), the dipoles, the Mayer bond orders and the Hirshfeld charges, whose free atoms are spherical, spin-restricted Hartree–Fock ones.", "energies": "Single points on those structures in def2-TZVPD, with no counterpoise correction. ωB97M-V is the main method, and each molecule has the spin that is lowest in it. Open shells are unrestricted, and so is a singlet saddle, pair's complex or molecule with a partly filled d shell, where ωB97X-D3(BJ) finds that lower. Those states were tested for stability only in that functional, from which the others start. The d⁰ molecules of Cr, Ru and Os were tested too, unless a doubt says otherwise, but are taken as open shells only where all four functionals prefer that by 8 kJ/mol or more, since exact exchange favours it. Other singlet molecules are restricted and untested. r²SCAN has no exact exchange, and usually puts barriers too low. Spin–orbit coupling is left out, but for the levels of free O, OH and halogen atoms, which are from separate first-order PBE0 runs in our DFT code.", "CCSD(T)": "On restricted Hartree–Fock orbitals with a frozen core, in def2-TZVPP, plus MP2's change on going to def2-QZVPP. It isn't extrapolated to a complete basis. Transition metals' outer s and p shells, and the d shells of Ga to Br and In to I, are correlated in these valence bases with no counterpoise correction, which overbinds their saddles and complexes (by up to 26 kJ/mol, or 39%, in a few tests in MP2).", "thermal_terms": "Ideal gases at 1 bar, of rigid rotors with unscaled harmonic vibrations, each in one conformer. The entropy of modes under about 100 cm⁻¹ is damped by Grimme's formula. All the methods share these terms.", "rates": "Transition-state theory from the free reactants over each saddle, with Eckart's tunnelling. That is in series with their meeting, as hard spheres 5 Å across, and with the products' parting, by detailed balance with such a meeting (or for a single product, with its falling apart at kT/h). They're forward rates, in the limit of high pressure, with any complex in a steady state. An error of 10 kJ/mol changes one eightfold at 300 °C. The shared entropies' error can be tenfold too, and isn't in the spread."}, "known_errors": ["Against measurements on small molecules, ωB97M-V missed three of our five marks. Its reaction enthalpies are off by 7 kJ/mol on average (8%) in 27 cases with no transition metal, which passed, and by 20 (24%) in 14 with one, which missed. Its 16 rates of abstraction are off threefold on average, which passed. Its 12 other rates are off twentyfold, and their changes between like cases by 106%, which missed. The worst are its only two of transition metals: Ti(NMe2)4 with NH3 is ten million times too slow, for no known reason, and Fe(CO)4 with H2, which changes spin, 20,000 times too fast. Its 20 activation energies are off by 7 kJ/mol (42%), which missed. In that order CCSD(T), which lacks that Ti case, is off by 6%, 16%, elevenfold, eightfold and 21%. Four more cases have no calculated rate. Nearly all the rates are of silanes and germanes, and none is of Mo, W, Ru, Rh or Ir, nor of an exchange between centres, a silylation, an addition to an oxo or a transfer of O.", "In 47 random cases with a rate, most of them small, a separate search from other random starts gave one over ten times higher in 1 (2%), by 300,000 times, and over ten times lower in 2.", "DFT refines only the potential's lowest saddle for a stage, unless that fails. "], "molecules": {"NbCl5": {"spin": "singlet", "reacting_bonds": ["Nb–Cl 2.30 Å, order 1.13"], "charges_e": ["Nb +0.74"], "dipole_D": 0.02, "symmetry_number": 6}, "CH3OH": {"spin": "singlet", "reacting_bonds": ["H–O 0.96 Å, order 0.98"], "dipole_D": 1.78, "symmetry_number": 1}, "Nb(CH3O)Cl4": {"spin": "singlet", "reacting_bonds": ["Nb–O 1.83 Å, order 1.13"], "charges_e": ["Nb +0.78"], "dipole_D": 4.35, "symmetry_number": 1}, "HCl": {"spin": "singlet", "reacting_bonds": ["H–Cl 1.28 Å, order 0.99"], "dipole_D": 1.26, "symmetry_number": 1}}, "reaction_enthalpy_at_298_K_kJ_mol": {"ωB97M-V": -43.2, "PW6B95-D3(BJ)": -35.9, "PBE0-D3(BJ)": -34.5, "r²SCAN-D4": -38.7, "CCSD(T)": -43.8, "range": "9.3 kJ/mol, 24% of their mean size", "signs": "agree"}, "of_which_zero_point_kJ_mol": -9.2, "reaction_entropy_at_298_K_J_mol_K": -5.0, "ωB97M-V_reaction_free_energy_at_1_bar_kJ_mol": {"100 °C": -41.0, "200 °C": -40.1, "300 °C": -39.3, "400 °C": -38.6}, "paths": [{"whole_spin": "singlet", "tries": 192, "path": "The lowest found. A lower one may exist.", "stages": [{"saddle_between": "the reactants' complex and the products' complex, by descents in DFT", "imaginary_mode_cm-1": "758i", "enthalpy_over_the_free_reactants_at_298_K_kJ_mol": {"ωB97M-V": -7.3, "PW6B95-D3(BJ)": -1.5, "PBE0-D3(BJ)": -7.0, "r²SCAN-D4": -16.3, "CCSD(T)": -6.7, "range": "14.8 kJ/mol, of values near zero", "signs": "too near zero to tell"}, "of_which_zero_point_kJ_mol": -8.9, "entropy_at_298_K_J_mol_K": -155.2, "parting": ["Nb–Cl 2.70 Å, order 0.53", "H–O 1.36 Å, order 0.25"], "forming": ["Nb–O 1.99 Å, order 0.74", "H–Cl 1.44 Å, order 0.66"], "charge_on_the_first_reactants_atoms_e": -0.03, "structure_Å": "Nb 0.00 0.00 0.00; Cl -1.03 0.67 1.91; Cl 1.49 -1.56 0.62; Cl -1.60 1.76 -1.29; Cl 1.47 1.76 0.11; Cl -1.70 -1.53 -0.37; C 0.28 -1.10 -2.90; H -0.73 -1.53 -2.99; H 0.61 -0.71 -3.88; H 0.98 -1.87 -2.55; O 0.26 -0.01 -1.97; H -0.69 0.95 -2.06"}], "lowest_complexes_found": [{"what": "the reactants' complex", "enthalpy_over_the_free_reactants_at_298_K_kJ_mol": {"ωB97M-V": -81.0, "PW6B95-D3(BJ)": -75.3, "PBE0-D3(BJ)": -73.0, "r²SCAN-D4": -76.2, "range": "8.0 kJ/mol, 10% of their mean size", "signs": "agree"}, "entropy_at_298_K_J_mol_K": -144.5, "parting": ["Nb–Cl 2.34 Å, order 1.04", "H–O 0.97 Å, order 0.93"], "forming": ["Nb–O 2.29 Å, order 0.32", "H–Cl 2.49 Å, order 0.02"], "charge_on_the_first_reactants_atoms_e": -0.19}]}], "rates": {"°C": [100, 200, 300, 400], "log10_rate_constant_cm3_per_molecule_and_s": {"ωB97M-V": [-13.5, -13.6, -13.6, -13.5], "PW6B95-D3(BJ)": [-14.4, -14.3, -14.1, -14.0], "PBE0-D3(BJ)": [-13.6, -13.6, -13.6, -13.6], "r²SCAN-D4": [-12.3, -12.6, -12.7, -12.8], "CCSD(T)": [-13.6, -13.6, -13.6, -13.6], "range": [2.1, 1.7, 1.4, 1.2]}, "ωB97M-V_log10_chance_per_collision": [-4.2, -4.3, -4.3, -4.3], "ωB97M-V_limited_at_300_°C_by": "a saddle", "ωB97M-V_tunnelling_factor_at_the_highest_saddle": [1.0, 1.0, 1.0, 1.0]}, "run_times": ["search over shapes, conformers and spins, with the learned potential OrbMol-v2, 4 runs (2 to 10 atoms): 10 to 39 s each on 4 vCPUs (AMD EPYC).", "ωB97X-D3(BJ) relaxations and vibrations, and single points in four functionals, in PySCF, 2 runs (6 to 10 atoms): 462 to 840 s each on 8 vCPUs (AMD EPYC).", "ωB97X-D3(BJ) relaxations and vibrations, and single points in four functionals, in PySCF, 2 runs (2 to 6 atoms): 8 to 31 s each on 4 vCPUs (AMD EPYC).", "search for a reaction's path, with the learned potential OrbMol-v2, 2 runs (12 atoms): 204 to 455 s each on 16 vCPUs (AMD EPYC).", "ωB97X-D3(BJ) saddle search and vibrations, and single points in four functionals, in PySCF (12 atoms): 2,065 s on 8 vCPUs (AMD EPYC).", "ωB97X-D3(BJ) relaxation of a complex, its vibrations, and single points in four functionals, in PySCF (12 atoms): 933 s on 8 vCPUs (AMD EPYC).", "CCSD(T) in a triple-zeta basis, and MP2 in that and a quadruple-zeta one, in PySCF (12 atoms): 3,239 s on 32 vCPUs (AMD EPYC).", "CCSD(T) in a triple-zeta basis, and MP2 in that and a quadruple-zeta one, in PySCF, 2 runs (6 to 10 atoms): 583 to 2,879 s each on 16 vCPUs (AMD EPYC).", "CCSD(T) in a triple-zeta basis, and MP2 in that and a quadruple-zeta one, in PySCF, 2 runs (2 to 6 atoms): 4 to 21 s each on 4 vCPUs (AMD EPYC)."]}